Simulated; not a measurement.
{"series": "Pairs of a vacancy of In with a defect on a site of As in In0.5Ga0.5As ordered in (001) planes, at the charge -2", "what_changes": "the partner", "about": "These values are gathered from the members' own records, and the series may have further members that aren't given here. A pair of members is compared in the methods that have both. The methods disagree on it if two put it in opposite orders, each by more than any stated margin, and it's otherwise too close to tell if one is within that margin. Signs are counted likewise. A percentage is null where the mean size is within the margin. Agreement between methods doesn't show that they're right.", "quantities": [{"quantity": "the relaxation volume with the Fermi level tied to the valence band's edge, in Å³", "methods_and_checks": ["Plane-wave PAW DFT, from supercells' stresses, with each method on its own lattice. Against measurements, and as a share of their mean size, HSE06 missed the volumes of 12 dopants in Si, Ge, GaAs and diamond by 20% on average, the pressure shifts of 16 levels in Si, Ge, GaAs and InP by 19%, and the traceless dipoles of 6 defects in Si and diamond by 26%, with every clear sign right. Most of those levels' shifts are largely the band's own. No other host was checked, and so no oxide or nitride."], "members": [{"member": "S on a site of As", "HSE06": -27.0, "DD-r²SCAN": -26.8, "r²SCAN": -27.8}, {"member": "Te on a site of As", "HSE06": -15.4, "DD-r²SCAN": -14.6, "r²SCAN": -15.4}], "agreement": {"margin": 0.7, "all methods": {"on_each_member's_sign": {"agree": 2, "disagree": 0}, "on_each_pair's_order": {"agree": 1, "disagree": 0}}, "DD-r²SCAN against HSE06": {"on_each_member's_sign": {"agree": 2, "disagree": 0}, "on_each_pair's_order": {"agree": 1, "disagree": 0}, "mean_difference": 0.5, "mean_absolute_difference_as_percent_of_the_mean_size": 2.4, "mean_absolute_difference_in_changes_between_members_as_percent_of_their_mean_size": 5.2}, "r²SCAN against HSE06": {"on_each_member's_sign": {"agree": 2, "disagree": 0}, "on_each_pair's_order": {"agree": 1, "disagree": 0}, "mean_difference": -0.4, "mean_absolute_difference_as_percent_of_the_mean_size": 1.9, "mean_absolute_difference_in_changes_between_members_as_percent_of_their_mean_size": 6.9}}}]}